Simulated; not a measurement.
{"series": "Adsorption of H2O2 on α-Al₂O₃(0001)", "what_changes": "how the surface is ended", "about": "These values are gathered from the members' own records, and the series may have further members that aren't given here. A pair of members is compared in the methods that have both. The methods disagree on it if two put it in opposite orders, each by more than any stated margin, and it's otherwise too close to tell if one is within that margin. Signs are counted likewise. A percentage is null where the mean size is within the margin. Agreement between methods doesn't show that they're right.", "quantities": [{"quantity": "adsorption energy, in eV", "methods_and_checks": ["Plane-wave PAW DFT, with one adsorbate in a periodic slab's cell. A learned potential proposed the poses, r²SCAN+rVV10 relaxed the best, and the other functionals took its lowest structure, which they relaxed again on metals and left as it was elsewhere, so another form may be lower in them. Each value is for the lowest structure found in which the adsorbate stays whole, counted from the clean slab and the free adsorbate, and is negative for binding. A member that reacted in every start, or in effect in its lowest structure, is missing. Reactions weren't searched for and no barrier was calculated, so a member with no remark on a lower product may be only metastable too. Members can also differ in their cell, as each one's coverage shows, and unlike surfaces in their slab's thickness and in how fully they're ended."], "members": [{"member": "bare α-Al₂O₃(0001)", "note": "0.7 per nm²; O bonded to the surface's Al at 1.93 Å, hydrogen-bonded", "r²SCAN+rVV10": -1.6, "rev-vdW-DF2": -1.44, "RPBE-D3": -1.33, "HSE06-D3": -1.51, "ωB97M-V": -1.52}, {"member": "fluorinated α-Al₂O₃(0001), with 15.3 bridging F per nm²", "note": "0.7 per nm²; hydrogen-bonded; its class is unchecked against measurements", "r²SCAN+rVV10": -0.23, "rev-vdW-DF2": -0.17, "RPBE-D3": -0.17, "HSE06-D3": -0.19, "ωB97M-V": -0.22}, {"member": "hydroxylated α-Al₂O₃(0001), with 15.3 bridging OH per nm²", "note": "0.7 per nm²; hydrogen-bonded; its class is unchecked against measurements", "r²SCAN+rVV10": -0.81, "rev-vdW-DF2": -0.76, "RPBE-D3": -0.71, "HSE06-D3": -0.75, "ωB97M-V": -0.73}], "agreement": {"margin": 0.05, "all methods": {"on_each_member's_sign": {"agree": 3, "disagree": 0}, "on_each_pair's_order": {"agree": 3, "disagree": 0}}, "rev-vdW-DF2 against r²SCAN+rVV10": {"on_each_member's_sign": {"agree": 3, "disagree": 0}, "on_each_pair's_order": {"agree": 3, "disagree": 0}, "mean_difference": 0.09, "mean_absolute_difference_as_percent_of_the_mean_size": 10.2, "mean_absolute_difference_in_changes_between_members_as_percent_of_their_mean_size": 8.0}, "RPBE-D3 against r²SCAN+rVV10": {"on_each_member's_sign": {"agree": 3, "disagree": 0}, "on_each_pair's_order": {"agree": 3, "disagree": 0}, "mean_difference": 0.143, "mean_absolute_difference_as_percent_of_the_mean_size": 16.3, "mean_absolute_difference_in_changes_between_members_as_percent_of_their_mean_size": 15.3}, "HSE06-D3 against r²SCAN+rVV10": {"on_each_member's_sign": {"agree": 3, "disagree": 0}, "on_each_pair's_order": {"agree": 3, "disagree": 0}, "mean_difference": 0.0633, "mean_absolute_difference_as_percent_of_the_mean_size": 7.2, "mean_absolute_difference_in_changes_between_members_as_percent_of_their_mean_size": 3.6}, "ωB97M-V against r²SCAN+rVV10": {"on_each_member's_sign": {"agree": 3, "disagree": 0}, "on_each_pair's_order": {"agree": 3, "disagree": 0}, "mean_difference": 0.0567, "mean_absolute_difference_as_percent_of_the_mean_size": 6.4, "mean_absolute_difference_in_changes_between_members_as_percent_of_their_mean_size": 5.1}}}]}